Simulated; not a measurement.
{"formula": "La3AuIn3", "space_group": "C2/m", "property": "plasma frequency and Fermi velocity", "method": {"name": "r²SCAN", "program": "The DFT code and BoltzTraP2 26.3.1", "known_error": "In our tests on 28 metals, its plasma frequencies missed the measured ones by 13% in the median and were mostly too high, most of all in the magnets Fe and FeSn, at 1.7 and 2.6 times the measured."}, "notes": ["BoltzTraP2 interpolated the bands from 2881 irreducible k-points. The sums over the Fermi surface are at 300 K, without spin–orbit coupling. The plasma frequency is Drude's, unscreened. All electrons are taken to have one mean free path λ, which isn't calculated. Correlations that make electrons heavier are left out."], "values": {"plasma_frequency_eV": 1.92, "rms_fermi_velocity_1e5_m_per_s": 2.58, "resistivity_times_mean_free_path_1e-16_ohm_m2": 37.9, "lowest_plasma_frequency_eV": 1.41, "highest_plasma_frequency_eV": 2.45, "resistivity_times_mean_free_path_along_best_axis_1e-16_ohm_m2": 25.6, "resistivity_times_mean_free_path_along_worst_axis_1e-16_ohm_m2": 65.0}, "structure": {"cell": {"a": 11.597, "b": 4.816, "c": 16.209, "beta": 112.1}, "sites": [["La", "4i", 0.0039, 0, 0.264], ["La", "4i", 0.178, 0, 0.5778], ["La", "4i", 0.3416, 0, 0.8854], ["Au", "4i", 0.3643, 0, 0.114], ["In", "4i", 0.0977, 0, 0.9611], ["In", "4i", 0.296, 0, 0.2677], ["In", "4i", 0.4638, 0, 0.5774]], "relaxed_in": "r²SCAN", "starting_structure": "a guess, made by putting other elements into a known structure and scaling its cell"}, "ground_state": {"method": "r²SCAN", "program": "dft", "energy_above_hull_meV_per_atom": 45, "magnetic_order": "none"}, "notes_on_the_results": {"notes": ["The plasma frequency is 2.45 eV along b, 1.76 at 19° from a and 1.41 at 19° from the normal to the ab plane, with a root mean square of 1.92. On their own k-mesh, these sums have 0.64 states per eV and atom at the Fermi level.", "The resistivity times λ is 25.6 × 10⁻¹⁶ Ω m² along b, 40.7 at 14° from a and 65.0 at 14° from the normal to the ab plane, with a harmonic mean of 37.9."]}, "run_times": {"this_property": ["r²SCAN single point with band energies, 11 runs (14 atoms, 120 k-points): from 20 s (bands at 148 k-points) to 2.3 min (bands at 960 k-points) on 16 vCPUs, summing to 14 min.", "BoltzTraP2, band interpolation and Boltzmann transport, 5 runs (14 atoms, 10 bands): from 3 s (61 irreducible k-points) to 55 s (2,881 irreducible k-points) on 4 vCPUs (AMD EPYC), summing to 73 s.", "Together these used 3.9 vCPU-hours."]}}